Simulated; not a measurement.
{"formula": "CsMnCmSe3", "space_group": "Cmcm", "property": "magnetic ground state among collinear orders", "method": {"name": "r²SCAN+rVV10", "program": "dft", "known_error": "On compounds of Ce, Yb and the actinides in our tests, it told rightly whether a magnet has a net moment or is an antiferromagnet in 29 of 41, and gave moments to 30 of 43 that have no magnetic order."}, "notes": ["The moments are spins alone, and a site's is that within a sphere whose radius is about 0.4 of its atom's shortest bond.", "The values with spin–orbit coupling rest on a further run, with no atom moved and the spins started along c. All the others leave it out.", "Nearly all the compounds of Cm from which the hull is built are copies of like elements' compounds, so a missing competing phase is likelier than usual.", "Without a U, the gap in r²SCAN+rVV10 of a compound with moments on an open d shell can be several times too narrow."], "caution": "Some of these results are doubtful; see the notes after them.", "structure": {"cell": {"a": 4.236, "b": 15.719, "c": 11.197}, "sites": [["Cs", "4c", 0, 0.2606, 0.25], ["Mn", "4c", 0, 0.5406, 0.25], ["Cm", "4a", 0, 0, 0], ["Se", "4c", 0, 0.9473, 0.25], ["Se", "8f", 0, 0.3788, 0.5589]], "relaxed_in": "r²SCAN+rVV10", "starting_structure": "a guess, made by putting other elements into another crystal's structure, with its cell estimated from like compounds, by learned potentials and a fit to DFT's volumes"}, "values": {"magnetic_order": "antiferromagnetic", "kind_of_order_is_decided_in_this_method": false, "net_moment_μB_per_formula_unit": 0.0, "site_moments_μB": {"Mn": [4.14, -4.14], "Cm": [6.74, -6.74]}, "with_spin_orbit": {"sizes_of_spin_moments_μB": {"Mn": 4.14, "Cm": 6.57}}, "without_it_on_the_same_k_points": {"sizes_of_spin_moments_μB": {"Mn": 4.14, "Cm": 6.74}}, "list_of_orders": [{"order": "spins opposed in half of the Cm–Mn pairs at 3.58 Å, all of the Cm–Cm pairs at 5.62 Å, none of the Mn–Mn pairs at 5.76 Å and half of the Cm–Mn pairs at 7.75 Å", "energy_meV_per_magnetic_atom": -61}, {"order": "the ground state's order (spins opposed in half of the Cm–Mn pairs at 3.58 Å, none of the Cm–Cm pairs at 5.62 Å, none of the Mn–Mn pairs at 5.76 Å and half of the Cm–Mn pairs at 7.75 Å)", "energy_meV_per_magnetic_atom": -61}, {"order": "spins opposed in all of the Cm–Mn pairs at 3.58 Å, none of the Cm–Cm pairs at 5.62 Å, none of the Mn–Mn pairs at 5.76 Å and none of the Cm–Mn pairs at 7.75 Å", "energy_meV_per_magnetic_atom": -60}, {"order": "Cm opposed to Mn (spins opposed in all of the Cm–Mn pairs at 3.58 Å, none of the Cm–Cm pairs at 5.62 Å, none of the Mn–Mn pairs at 5.76 Å and all of the Cm–Mn pairs at 7.75 Å)", "energy_meV_per_magnetic_atom": -60}, {"order": "parallel spins", "energy_meV_per_magnetic_atom": 0}]}, "ground_state": {"method": "r²SCAN+rVV10", "program": "dft", "energy_above_hull_meV_per_atom": 0}, "notes_on_the_results": {"notes": ["By their coarse meshes of k-points, the list's energies can be several meV off.", "The magnetic order is undecided, since the lowest states are too close to rank with confidence. One of them has a net moment of 2.0 μB per formula unit, and the values are for another. Spins are opposed in half of the Cm–Mn pairs at 3.57 Å and in all of the Cm–Cm pairs at 4.24 Å. The spins form (110) layers 2.0 Å apart, two up and two down. The pairs that Se bridges at over 140° are Cm–Se–Cm at 5.60 Å (147°), all parallel.", "This is the lowest state found from 12 collinear starts. The list's distances and energies, per Mn or Cm atom, are from rougher runs with fewer k-points, on the structure relaxed from parallel spins. With the two compared states relaxed and with the full k-points, this state lies 62 meV per Mn or Cm atom below parallel spins. The order that is lowest in the list has no final run to set against this one, so the pattern of the opposed spins is in doubt. In rougher runs, whose k-points may differ, another magnetic order lies only 1.0 meV per Mn or Cm atom above the one that is given, and has a gap in r²SCAN+rVV10 that is about 0.8 eV narrower. The list leaves out further states, from −54 up.", "In its magnetic order, a distortion shifts atoms by up to 0.01 Å, which is averaged out in the structure that is given."]}}